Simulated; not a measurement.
{"formula": "Sr2GeTe4", "space_group": "P2_1/m", "property": "infrared spectrum", "method": {"name": "r²SCAN+rVV10, from the harmonic vibrations at Γ and the Born charges, with the response to a field in r²SCAN", "program": "dft", "known_error": "In our tests of r²SCAN on 200 measured infrared and Raman lines of 41 crystals, half of the frequencies were within 1.6% and nine in ten within 7%, soft ones worst, but no intensity was compared with a measurement."}, "notes": ["By symmetry, the optical modes are 13Ag + 8Bg, seen in Raman spectra alone; and 7Au + 11Bu, seen in infrared spectra alone.", "Only a few kinds of bond are examined in naming a mode's motion, so it may also stretch others.", "The lines are at their harmonic, transverse frequencies, and a negative one is imaginary. Stability away from Γ wasn't calculated. Intensities are areas, averaged over directions and for a mole of the formula as it's written. A relative one has the largest as 100, and is null where symmetry forbids the line. Brackets give the direction of the field that is absorbed. Only the main shares of the kinetic energy are given.", "The values leave out spin–orbit coupling."], "caution": "Some of these results are doubtful; see the notes after them.", "values": {"infrared_active_lines": 18, "strongest_line_cm-1": null, "as_calculated_for_the_unstable_structure": {"strongest_line_cm-1": 227, "its_intensity_km_per_mol": 222, "total_intensity_km_per_mol": 1080, "highest_polar_longitudinal_frequency_cm-1": 246, "lines": [{"frequency_cm-1": -44, "symmetry": "Au (∥ b)", "relative_intensity": 38, "raman_active": false, "kinetic_energy": "Te 68%, Sr 32%"}, {"frequency_cm-1": -34, "symmetry": "Bg", "relative_intensity": null, "raman_active": true, "kinetic_energy": "Te 68%, Sr 32%", "motion": "turns GeTe₄ groups"}, {"frequency_cm-1": -18, "symmetry": "Au (∥ b)", "relative_intensity": 0, "raman_active": false, "kinetic_energy": "Te 88%", "motion": "turns GeTe₄ groups"}, {"frequency_cm-1": 21, "symmetry": "Bg", "relative_intensity": null, "raman_active": true, "kinetic_energy": "Te 76%, Sr 24%"}, {"frequency_cm-1": 43, "symmetry": "Bg", "relative_intensity": null, "raman_active": true, "kinetic_energy": "Te 76%"}, {"frequency_cm-1": 46, "symmetry": "Ag", "relative_intensity": null, "raman_active": true, "kinetic_energy": "Te 63%, Sr 29%"}, {"frequency_cm-1": 52, "symmetry": "Bg", "relative_intensity": null, "raman_active": true, "kinetic_energy": "Te 64%, Sr 18%, Ge 17%", "motion": "bends GeTe₄ groups"}, {"frequency_cm-1": 56, "symmetry": "Au (∥ b)", "relative_intensity": 0, "raman_active": false, "kinetic_energy": "Sr 70%, Te 24%"}, {"frequency_cm-1": 56, "symmetry": "Ag", "relative_intensity": null, "raman_active": true, "kinetic_energy": "Te 71%", "motion": "shifts GeTe₄ groups"}, {"frequency_cm-1": 61, "symmetry": "Bu (⊥ b)", "relative_intensity": 0, "raman_active": false, "kinetic_energy": "Te 87%", "motion": "turns GeTe₄ groups"}, {"frequency_cm-1": 61, "symmetry": "Ag", "relative_intensity": null, "raman_active": true, "kinetic_energy": "Te 78%"}, {"frequency_cm-1": 67, "symmetry": "Au (∥ b)", "relative_intensity": 0, "raman_active": false, "kinetic_energy": "Te 71%, Sr 18%", "motion": "bends GeTe₄ groups"}, {"frequency_cm-1": 70, "symmetry": "Ag", "relative_intensity": null, "raman_active": true, "kinetic_energy": "Te 70%, Sr 18%", "motion": "bends GeTe₄ groups"}, {"frequency_cm-1": 71, "symmetry": "Au (∥ b)", "relative_intensity": 0, "raman_active": false, "kinetic_energy": "Te 91%", "motion": "bends GeTe₄ groups"}, {"frequency_cm-1": 71, "symmetry": "Bg", "relative_intensity": null, "raman_active": true, "kinetic_energy": "Sr 67%, Te 33%"}, {"frequency_cm-1": 73, "symmetry": "Bu (⊥ b)", "relative_intensity": 10, "raman_active": false, "kinetic_energy": "Te 56%, Sr 42%"}, {"frequency_cm-1": 76, "symmetry": "Ag", "relative_intensity": null, "raman_active": true, "kinetic_energy": "Te 52%, Sr 46%"}, {"frequency_cm-1": 80, "symmetry": "Bg", "relative_intensity": null, "raman_active": true, "kinetic_energy": "Te 84%, Sr 16%"}, {"frequency_cm-1": 86, "symmetry": "Bu (⊥ b)", "relative_intensity": 10, "raman_active": false, "kinetic_energy": "Te 73%", "motion": "bends GeTe₄ groups"}, {"frequency_cm-1": 93, "symmetry": "Bu (⊥ b)", "relative_intensity": 28, "raman_active": false, "kinetic_energy": "Sr 46%, Te 40%"}, {"frequency_cm-1": 97, "symmetry": "Ag", "relative_intensity": null, "raman_active": true, "kinetic_energy": "Sr 52%, Te 41%"}, {"frequency_cm-1": 99, "symmetry": "Ag", "relative_intensity": null, "raman_active": true, "kinetic_energy": "Sr 55%, Te 44%"}, {"frequency_cm-1": 100, "symmetry": "Au (∥ b)", "relative_intensity": 46, "raman_active": false, "kinetic_energy": "Te 61%, Sr 39%"}, {"frequency_cm-1": 103, "symmetry": "Bu (⊥ b)", "relative_intensity": 29, "raman_active": false, "kinetic_energy": "Sr 56%, Te 43%"}, {"frequency_cm-1": 104, "symmetry": "Bg", "relative_intensity": null, "raman_active": true, "kinetic_energy": "Te 70%, Sr 30%"}, {"frequency_cm-1": 112, "symmetry": "Ag", "relative_intensity": null, "raman_active": true, "kinetic_energy": "Sr 66%, Te 32%"}, {"frequency_cm-1": 115, "symmetry": "Bu (⊥ b)", "relative_intensity": 77, "raman_active": false, "kinetic_energy": "Sr 68%, Te 32%"}, {"frequency_cm-1": 119, "symmetry": "Ag", "relative_intensity": null, "raman_active": true, "kinetic_energy": "Te 50%, Sr 49%"}, {"frequency_cm-1": 124, "symmetry": "Bu (⊥ b)", "relative_intensity": 45, "raman_active": false, "kinetic_energy": "Te 58%, Sr 39%"}, {"frequency_cm-1": 136, "symmetry": "Bu (⊥ b)", "relative_intensity": 0, "raman_active": false, "kinetic_energy": "Sr 66%, Te 34%"}, {"frequency_cm-1": 137, "symmetry": "Ag", "relative_intensity": null, "raman_active": true, "kinetic_energy": "Te 54%, Sr 46%"}, {"frequency_cm-1": 151, "symmetry": "Ag", "relative_intensity": null, "raman_active": true, "kinetic_energy": "Te 92%", "motion": "stretches Ge–Te symmetrically"}, {"frequency_cm-1": 152, "symmetry": "Bu (⊥ b)", "relative_intensity": 24, "raman_active": false, "kinetic_energy": "Te 92%", "motion": "stretches Ge–Te symmetrically"}, {"frequency_cm-1": 224, "symmetry": "Ag", "relative_intensity": null, "raman_active": true, "kinetic_energy": "Ge 71%, Te 28%", "motion": "stretches Ge–Te antisymmetrically"}, {"frequency_cm-1": 227, "symmetry": "Bu (⊥ b)", "relative_intensity": 100, "raman_active": false, "kinetic_energy": "Ge 75%, Te 25%", "motion": "stretches Ge–Te antisymmetrically"}, {"frequency_cm-1": 228, "symmetry": "Au (∥ b)", "relative_intensity": 37, "raman_active": false, "kinetic_energy": "Ge 70%, Te 30%", "motion": "stretches Ge–Te antisymmetrically"}, {"frequency_cm-1": 230, "symmetry": "Bg", "relative_intensity": null, "raman_active": true, "kinetic_energy": "Ge 70%, Te 29%", "motion": "stretches Ge–Te antisymmetrically"}, {"frequency_cm-1": 238, "symmetry": "Bu (⊥ b)", "relative_intensity": 40, "raman_active": false, "kinetic_energy": "Ge 71%, Te 27%", "motion": "stretches Ge–Te antisymmetrically"}, {"frequency_cm-1": 239, "symmetry": "Ag", "relative_intensity": null, "raman_active": true, "kinetic_energy": "Ge 73%, Te 25%", "motion": "stretches Ge–Te antisymmetrically"}]}}, "structure": {"cell": {"a": 7.56, "b": 7.584, "c": 8.889, "beta": 107.17}, "sites": [["Sr", "2e", 0.2446, 0.25, 0.0644], ["Sr", "2e", 0.235, 0.25, 0.5556], ["Ge", "2e", 0.769, 0.25, 0.1909], ["Te", "2e", 0.5938, 0.25, 0.4004], ["Te", "2e", 0.5863, 0.25, 0.8956], ["Te", "4f", 0, 0.0083, 0.7506]], "relaxed_in": "r²SCAN+rVV10", "starting_structure": "a guess, made by putting other elements into a known structure and scaling its cell"}, "ground_state": {"method": "r²SCAN+rVV10", "program": "dft", "energy_above_hull_meV_per_atom": 73, "magnetic_order": "none"}, "notes_on_the_results": {"notes": ["No line or strength counts as a value, since the structure is unstable.", "The Born charges, as means over directions and each element's atoms, are 2.66 for Sr, 2.27 for Ge and −1.90 for Te. A line's dipole needn't follow from the mean Born charges, since their principal values run from 2.07 to 3.36 for Sr, from 1.80 to 2.97 for Ge and from −3.48 to −1.40 for Te.", "An imaginary frequency means that in r²SCAN+rVV10 the crystal would distort along that vibration. Moving the atoms along the vibration at 44i cm⁻¹ would lower the space group to P2_1.", "The remaining notes are on the crystal's structure and ground state.", "Another structure of this formula, one built by analogy with a form of Sr₂GeSe₄, in space group Ama2, lies 39 meV per atom below the crystal.", "In r²SCAN+rVV10, a gap as narrow as this crystal's is often half the real one, or less."]}, "run_times": {"this_property": ["r²SCAN+rVV10 finite-difference Γ-point phonons with their ground state (14 atoms, 80 k-points): 5.1 min on 16 vCPUs (Intel Xeon).", "r²SCAN DFPT permittivity and Born charges with their ground state (14 atoms, 80 k-points, 252-point k-mesh for the density and further k-points of its own for the field's response): 13 min on 16 vCPUs (Intel Xeon).", "Together these used 4.7 vCPU-hours."]}}